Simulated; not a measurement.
{"material": "P2₁/m V₂O₅(001) on Pnma MoO₃(100)", "family": "junctions of semiconductors and insulators", "design": {"substrate": "MoO3", "film": "V2O5", "fit": 1}, "method": "One abrupt interface between two stoichiometric slabs in vacuum, at 0 K, with the film strained to the substrate. Indices are on the axes of each space group's standard setting. Each crystal was relaxed beforehand in r²SCAN+rVV10 in VASP. The learned potential PET-MAD ranked its faces and endings, and with D3 chose the arrangement, and but for magnetic metals and some other magnets set the film's thinning and inner displacements and each slab's far face, which DFT holds as they are. r²SCAN+rVV10 in our DFT code (PAW, 480 eV, dipole correction) relaxed up to 6 Å on each side of the interface, and the same atoms of each slab alone, for up to three pairs of endings. The values are those of the pair with the highest work of separation less the cost of its two cuts, which is the potential's less what the bare slabs gain in DFT. Band edges are those of the unstrained bulk crystals in HSE06, plus any spin–orbit shift from r²SCAN in VASP, lined up by the atoms' potentials in each slab's middle, and followed to the interface along any field there.", "check_against_measurements": {"summary": "The valence offsets were compared with published measurements on 103 pairs, whatever face was measured, and the conduction offsets on 40, many of them derived from measured gaps. They were 0.91 and 0.93 eV off (root mean square). Half of the valence offsets were within 0.38 eV, but 19 missed by over 1 eV, and the worst by 3.9 eV. Sorted afterwards, those with a face that is said to be made neutral by a partly filled plane, or with a warning of a field, did no better than predicting no change, and those with a gap of over 6 eV were about 1.2 eV off. The work and the dipole are unchecked. About a fifth of the library was added after this comparison: most of its magnets, ordered alloys and semimetals, every crystal of over 24 atoms, and those with Pr, Nd or a noble gas.", "properties": {"valence offset": {"bar": "missed, with a mean error in a change of 0.92 eV, against a bar of 0.35 and 1.76 for predicting no change", "least_change_taken_as_resolved": "0.95 eV"}, "conduction offset": {"bar": "missed, with a mean error in a change of 0.70 eV, against a bar of 0.35 and 1.42 for predicting no change", "least_change_taken_as_resolved": "0.95 eV"}}}, "warnings": ["Nothing tests how far the two crystals would react in time, or whether this interface could be grown. Other faces, endings or oxygen contents can give very different values."], "substrate": {"formula": "MoO3", "space_group": "Pnma", "lattice_lengths_A": [13.616, 3.687, 3.901], "face": "(100)", "cells_in_the_ending": 1, "outer_planes_before_relaxing": "O, MoO at 1.8 Å, O at 2.2 Å", "on_the_relaxed_bare_face": "each element's outermost atom lies at a depth of 0.0 Å for O and 1.7 Å for Mo", "hse06_gap_eV": 3.2, "r2scan_rvv10_gap_without_spin_orbit_coupling_eV": 2.25, "spin_orbit_coupling_included": true, "bare_ionisation_energy_eV": 9.53, "bare_electron_affinity_eV": 6.32}, "film": {"formula": "V2O5", "space_group": "P2_1/m", "lattice_lengths_A": [6.248, 3.549, 6.996], "face": "(001)", "cells_in_the_ending": 1, "outer_planes_before_relaxing": "O, VO at 1.5 Å, O₂ at 2.2 Å, V at 2.8 Å", "on_the_relaxed_bare_face": "each element's outermost atom lies at a depth of 0.0 Å for O and 1.5 Å for V", "note": "The lattice lengths are the unstrained crystal's, and the bare levels the strained film's.", "hse06_gap_eV": 2.83, "r2scan_rvv10_gap_without_spin_orbit_coupling_eV": 1.75, "spin_orbit_coupling_included": false, "bare_ionisation_energy_eV": 9.78, "bare_electron_affinity_eV": 6.94}, "fit": "3 cells of V₂O₅(001) on 5 of MoO₃(100), with [010] along [010], in 71.9 Å² and 246 atoms; the film is strained by +4.1% and +3.9% in the plane and −2.3% along its normal", "values": {"valence_offset_eV": -0.29, "conduction_offset_eV": -0.66, "work_of_separation_J_per_m2": 0.16, "shortest_distance_across_A": 2.57, "interface_dipole_eV": -0.04, "alignment": "staggered (type II), with the lower conduction edge in V₂O₅ and the higher valence edge in MoO₃"}, "standard_errors": {}, "definitions": {"valence_offset_eV": "The film's valence edge less the substrate's.", "conduction_offset_eV": "The film's conduction edge less the substrate's.", "work_of_separation_J_per_m2": "The energy to part the interface into two relaxed slabs, with the film still strained.", "shortest_distance_across_A": "The shortest distance between an atom of the substrate and one of the film.", "interface_dipole_eV": "How far joining raises the film's levels against the substrate's, from where a common vacuum level puts them."}, "search": ["the learned potential PET-MAD, with D3's dispersion, relaxed 32 placings, and has a work of separation of 0.16 J/m² for this one", "MoO₃ ends, before relaxing and in one cell of its face, in O, MoO at 1.8 Å, O at 2.2 Å", "V₂O₅ ends, before relaxing and in one cell of its face, in O, VO at 1.5 Å, O₂ at 2.2 Å, V at 2.8 Å"], "other_endings": [], "bonding": "shortest distance across 2.57 Å (O–O, the film's atom first); contacts within 1.17 times their covalent radii and 0.7 Å of both atoms' shortest: none", "structure": {"cell_A": [[3.687, 0.0, 0.0], [0.0, 19.507, 0.0], [0.0, 0.0, 56.0]], "symbols": "O Mo O O O O Mo O O Mo O O O O Mo O O Mo O O O O Mo O O Mo O O O O Mo O O Mo O O O O Mo O O Mo O O O O Mo O O Mo O O O O Mo O O Mo O O O O Mo O O Mo O O O O Mo O O Mo O O O O Mo O O Mo O O O O Mo O O Mo O O O O Mo O O Mo O O O O Mo O O Mo O O O O Mo O O Mo O O O O Mo O O O V O O V O O V O O V O O O O V O O V O O V O O V O O O O V O O V O O V O O V O O O O V O O V O O V O O V O O O O V O O V O O V O O V O O O O V O O V O O V O O V O O O O V O O V O O V O O V O O O O V O O V O O V O O V O O O O V O O V O O V O O V O O", "substrate_atoms": 120, "positions_from_the_learned_potential_A": [[0.92, 0.11, 7.1], [0.92, 0.28, 8.76], [0.92, 2.02, 8.97], [2.76, 19.49, 9.3], [0.92, 3.9, 11.14], [2.76, 1.88, 11.44], [2.76, 3.61, 11.66], [2.77, 3.77, 13.33], [0.92, 1.82, 13.92], [0.92, 1.65, 15.59], [0.92, 3.82, 15.81], [2.77, 1.95, 16.12], [0.92, 1.95, 17.94], [2.77, 0.08, 18.25], [2.77, 2.25, 18.47], [2.77, 2.08, 20.14], [0.92, 0.13, 20.73], [0.92, 0.28, 22.4], [0.92, 2.0, 22.65], [2.76, 19.5, 22.94], [0.92, 3.86, 24.88], [2.76, 1.86, 25.26], [2.76, 3.6, 25.42], [2.77, 3.86, 27.07], [0.92, 4.01, 7.1], [0.92, 4.18, 8.76], [0.92, 5.92, 8.97], [2.76, 3.89, 9.3], [0.92, 7.8, 11.14], [2.76, 5.78, 11.44], [2.76, 7.51, 11.66], [2.77, 7.67, 13.33], [0.92, 5.72, 13.92], [0.92, 5.55, 15.59], [0.92, 7.72, 15.81], [2.77, 5.85, 16.12], [0.92, 5.85, 17.94], [2.77, 3.98, 18.25], [2.77, 6.15, 18.47], [2.77, 5.99, 20.14], [0.92, 4.04, 20.73], [0.92, 4.17, 22.4], [0.92, 5.89, 22.65], [2.76, 3.86, 22.94], [0.92, 7.78, 24.88], [2.76, 5.74, 25.03], [2.76, 7.45, 25.38], [2.75, 7.44, 27.04], [0.92, 7.92, 7.1], [0.92, 8.09, 8.76], [0.92, 9.82, 8.97], [2.76, 7.79, 9.3], [0.92, 11.71, 11.14], [2.76, 9.68, 11.44], [2.76, 11.41, 11.66], [2.77, 11.57, 13.33], [0.92, 9.62, 13.92], [0.92, 9.45, 15.59], [0.92, 11.62, 15.81], [2.77, 9.75, 16.12], [0.92, 9.75, 17.94], [2.77, 7.89, 18.25], [2.77, 10.05, 18.47], [2.77, 9.89, 20.14], [0.92, 7.94, 20.73], [0.92, 8.08, 22.39], [0.92, 9.8, 22.65], [2.76, 7.78, 22.92], [0.92, 11.68, 24.88], [2.76, 9.65, 25.21], [2.76, 11.39, 25.43], [2.76, 11.54, 27.09], [0.92, 11.82, 7.1], [0.92, 11.99, 8.76], [0.92, 13.72, 8.97], [2.76, 11.69, 9.3], [0.92, 15.61, 11.14], [2.76, 13.58, 11.44], [2.76, 15.31, 11.66], [2.77, 15.47, 13.33], [0.92, 13.52, 13.92], [0.92, 13.36, 15.59], [0.92, 15.52, 15.81], [2.77, 13.65, 16.12], [0.92, 13.66, 17.94], [2.77, 11.79, 18.25], [2.77, 13.95, 18.47], [2.77, 13.79, 20.14], [0.92, 11.84, 20.73], [0.92, 11.97, 22.4], [0.92, 13.69, 22.66], [2.76, 11.68, 22.96], [0.92, 15.59, 24.87], [2.76, 13.58, 25.26], [2.76, 15.33, 25.4], [2.76, 15.64, 27.04], [0.92, 15.72, 7.1], [0.92, 15.89, 8.76], [0.92, 17.62, 8.97], [2.76, 15.59, 9.3], [0.92, 0.0, 11.14], [2.76, 17.49, 11.44], [2.76, 19.21, 11.66], [2.77, 19.37, 13.33], [0.92, 17.42, 13.92], [0.92, 17.26, 15.59], [0.92, 19.42, 15.81], [2.77, 17.56, 16.12], [0.92, 17.56, 17.94], [2.77, 15.69, 18.25], [2.77, 17.86, 18.47], [2.77, 17.69, 20.14], [0.92, 15.74, 20.73], [0.92, 15.89, 22.39], [0.92, 17.61, 22.64], [2.76, 15.57, 22.93], [0.92, 0.0, 24.88], [2.76, 17.49, 25.05], [2.76, 19.2, 25.41], [2.77, 19.22, 27.08], [2.74, 4.37, 48.9], [2.73, 0.07, 47.53], [2.74, 4.79, 47.4], [0.91, 4.68, 46.81], [2.78, 2.72, 46.78], [2.85, 1.23, 46.17], [0.89, 0.93, 45.84], [2.75, 5.2, 45.18], [0.78, 4.89, 44.87], [0.87, 3.39, 44.28], [2.74, 1.45, 44.22], [0.9, 1.33, 43.63], [0.92, 6.07, 43.51], [2.77, 4.31, 42.13], [0.92, 1.72, 42.12], [2.76, 19.48, 40.74], [2.76, 4.7, 40.6], [0.92, 4.57, 40.02], [2.77, 2.56, 40.0], [2.78, 1.11, 39.34], [0.92, 0.82, 38.98], [2.76, 5.17, 38.44], [0.91, 4.89, 38.08], [0.91, 3.43, 37.41], [2.76, 1.43, 37.39], [0.92, 1.3, 36.82], [0.92, 6.03, 36.68], [2.77, 4.27, 35.3], [0.92, 1.68, 35.29], [2.77, 19.46, 33.9], [2.75, 4.69, 33.79], [0.91, 4.57, 33.19], [2.8, 2.61, 33.11], [2.89, 1.11, 32.53], [0.93, 0.81, 32.19], [2.75, 5.1, 31.57], [1.03, 4.8, 31.24], [0.96, 3.31, 30.62], [2.78, 1.33, 30.57], [0.94, 1.2, 29.99], [0.89, 5.98, 29.89], [0.94, 1.66, 28.49], [2.74, 17.37, 48.9], [2.73, 13.07, 47.53], [2.74, 17.8, 47.4], [0.91, 17.68, 46.81], [2.78, 15.73, 46.78], [2.85, 14.23, 46.17], [0.89, 13.93, 45.84], [2.75, 18.2, 45.18], [0.78, 17.9, 44.87], [0.87, 16.4, 44.28], [2.74, 14.45, 44.22], [0.9, 14.33, 43.63], [0.92, 19.07, 43.51], [2.77, 17.32, 42.13], [0.92, 14.73, 42.12], [2.76, 12.97, 40.74], [2.76, 17.7, 40.6], [0.92, 17.57, 40.02], [2.77, 15.57, 40.0], [2.78, 14.11, 39.34], [0.92, 13.83, 38.98], [2.76, 18.18, 38.44], [0.91, 17.89, 38.08], [0.91, 16.44, 37.41], [2.76, 14.43, 37.39], [0.92, 14.3, 36.82], [0.92, 19.03, 36.68], [2.77, 17.28, 35.3], [0.92, 14.69, 35.29], [2.75, 12.98, 33.94], [2.78, 17.69, 33.78], [0.94, 17.57, 33.19], [2.8, 15.63, 33.13], [2.87, 14.12, 32.56], [0.91, 13.81, 32.23], [2.79, 18.1, 31.56], [0.83, 17.79, 31.24], [0.89, 16.3, 30.63], [2.76, 14.32, 30.61], [0.92, 14.18, 30.04], [0.96, 18.94, 29.86], [0.92, 14.56, 28.53], [2.74, 10.87, 48.9], [2.73, 6.57, 47.53], [2.74, 11.3, 47.4], [0.91, 11.18, 46.81], [2.78, 9.22, 46.78], [2.85, 7.73, 46.17], [0.89, 7.43, 45.84], [2.75, 11.7, 45.18], [0.78, 11.39, 44.87], [0.87, 9.89, 44.28], [2.74, 7.95, 44.22], [0.9, 7.83, 43.63], [0.92, 12.57, 43.51], [2.77, 10.81, 42.13], [0.92, 8.22, 42.12], [2.76, 6.47, 40.74], [2.76, 11.2, 40.6], [0.92, 11.07, 40.02], [2.77, 9.06, 40.0], [2.78, 7.61, 39.34], [0.92, 7.33, 38.98], [2.76, 11.67, 38.44], [0.91, 11.39, 38.08], [0.91, 9.93, 37.41], [2.76, 7.93, 37.39], [0.92, 7.8, 36.82], [0.92, 12.53, 36.68], [2.77, 10.78, 35.3], [0.92, 8.19, 35.29], [2.74, 6.45, 33.93], [2.77, 11.21, 33.8], [0.92, 11.1, 33.24], [2.79, 9.13, 33.17], [2.86, 7.63, 32.59], [0.9, 7.32, 32.26], [2.77, 11.61, 31.62], [0.82, 11.3, 31.31], [0.88, 9.8, 30.74], [2.73, 7.84, 30.65], [0.89, 7.74, 30.08], [0.94, 12.41, 29.91], [0.9, 8.3, 28.62]], "relaxed_positions_A": [[0.92, 0.11, 7.1], [0.92, 0.28, 8.76], [0.92, 2.02, 8.97], [2.76, 19.49, 9.3], [0.92, 3.9, 11.14], [2.76, 1.88, 11.44], [2.76, 3.61, 11.66], [2.77, 3.77, 13.33], [0.92, 1.82, 13.92], [0.92, 1.65, 15.59], [0.92, 3.82, 15.81], [2.77, 1.95, 16.12], [0.92, 1.95, 17.94], [2.77, 0.08, 18.25], [2.77, 2.25, 18.47], [2.77, 2.08, 20.14], [0.92, 0.13, 20.73], [0.92, 0.3, 22.39], [0.92, 2.03, 22.62], [2.77, 19.52, 22.92], [0.93, 3.89, 24.77], [2.77, 1.87, 25.15], [2.77, 3.61, 25.31], [2.77, 3.85, 26.96], [0.92, 4.01, 7.1], [0.92, 4.18, 8.76], [0.92, 5.92, 8.97], [2.76, 3.89, 9.3], [0.92, 7.8, 11.14], [2.76, 5.78, 11.44], [2.76, 7.51, 11.66], [2.77, 7.67, 13.33], [0.92, 5.72, 13.92], [0.92, 5.55, 15.59], [0.92, 7.72, 15.81], [2.77, 5.85, 16.12], [0.92, 5.85, 17.94], [2.77, 3.98, 18.25], [2.77, 6.15, 18.47], [2.77, 5.99, 20.14], [0.92, 4.04, 20.73], [0.92, 4.2, 22.39], [0.92, 5.93, 22.62], [2.76, 3.89, 22.92], [0.93, 7.8, 24.74], [2.78, 5.75, 24.96], [2.78, 7.47, 25.25], [2.77, 7.52, 26.91], [0.92, 7.92, 7.1], [0.92, 8.09, 8.76], [0.92, 9.82, 8.97], [2.76, 7.79, 9.3], [0.92, 11.71, 11.14], [2.76, 9.68, 11.44], [2.76, 11.41, 11.66], [2.77, 11.57, 13.33], [0.92, 9.62, 13.92], [0.92, 9.45, 15.59], [0.92, 11.62, 15.81], [2.77, 9.75, 16.12], [0.92, 9.75, 17.94], [2.77, 7.89, 18.25], [2.77, 10.05, 18.47], [2.77, 9.89, 20.14], [0.92, 7.94, 20.73], [0.92, 8.1, 22.39], [0.92, 9.83, 22.62], [2.76, 7.81, 22.91], [0.92, 11.7, 24.79], [2.76, 9.66, 25.1], [2.76, 11.4, 25.33], [2.76, 11.56, 26.99], [0.92, 11.82, 7.1], [0.92, 11.99, 8.76], [0.92, 13.72, 8.97], [2.76, 11.69, 9.3], [0.92, 15.61, 11.14], [2.76, 13.58, 11.44], [2.76, 15.31, 11.66], [2.77, 15.47, 13.33], [0.92, 13.52, 13.92], [0.92, 13.36, 15.59], [0.92, 15.52, 15.81], [2.77, 13.65, 16.12], [0.92, 13.66, 17.94], [2.77, 11.79, 18.25], [2.77, 13.95, 18.47], [2.77, 13.79, 20.14], [0.92, 11.84, 20.73], [0.92, 12.0, 22.4], [0.92, 13.73, 22.62], [2.76, 11.71, 22.94], [0.9, 15.61, 24.72], [2.75, 13.59, 25.15], [2.75, 15.33, 25.26], [2.75, 15.64, 26.89], [0.92, 15.72, 7.1], [0.92, 15.89, 8.76], [0.92, 17.62, 8.97], [2.76, 15.59, 9.3], [0.92, 0.0, 11.14], [2.76, 17.49, 11.44], [2.76, 19.21, 11.66], [2.77, 19.37, 13.33], [0.92, 17.42, 13.92], [0.92, 17.26, 15.59], [0.92, 19.42, 15.81], [2.77, 17.56, 16.12], [0.92, 17.56, 17.94], [2.77, 15.69, 18.25], [2.77, 17.86, 18.47], [2.77, 17.69, 20.14], [0.92, 15.74, 20.73], [0.92, 15.91, 22.39], [0.92, 17.64, 22.62], [2.77, 15.6, 22.91], [0.92, 0.02, 24.77], [2.76, 17.5, 24.96], [2.76, 19.21, 25.3], [2.77, 19.26, 26.97], [2.74, 4.37, 48.82], [2.73, 0.07, 47.45], [2.74, 4.8, 47.32], [0.91, 4.68, 46.73], [2.78, 2.72, 46.7], [2.86, 1.23, 46.09], [0.89, 0.93, 45.77], [2.75, 5.2, 45.11], [0.78, 4.89, 44.79], [0.87, 3.39, 44.2], [2.74, 1.45, 44.14], [0.9, 1.33, 43.56], [0.92, 6.07, 43.44], [2.77, 4.31, 42.05], [0.92, 1.72, 42.04], [2.76, 19.48, 40.66], [2.77, 4.7, 40.52], [0.92, 4.57, 39.95], [2.77, 2.56, 39.93], [2.78, 1.11, 39.26], [0.92, 0.82, 38.9], [2.76, 5.17, 38.36], [0.91, 4.89, 38.0], [0.92, 3.43, 37.34], [2.76, 1.43, 37.32], [0.92, 1.3, 36.74], [0.92, 6.03, 36.6], [2.77, 4.27, 35.22], [0.92, 1.68, 35.21], [2.77, 19.47, 33.82], [2.75, 4.68, 33.71], [0.91, 4.58, 33.12], [2.8, 2.62, 33.05], [2.89, 1.11, 32.46], [0.94, 0.81, 32.11], [2.75, 5.12, 31.52], [1.03, 4.82, 31.16], [0.96, 3.32, 30.55], [2.79, 1.35, 30.5], [0.95, 1.24, 29.92], [0.89, 5.99, 29.82], [0.95, 1.67, 28.42], [2.74, 17.38, 48.82], [2.73, 13.07, 47.45], [2.74, 17.8, 47.32], [0.91, 17.69, 46.73], [2.78, 15.73, 46.7], [2.86, 14.24, 46.09], [0.89, 13.93, 45.77], [2.75, 18.2, 45.11], [0.78, 17.9, 44.79], [0.87, 16.4, 44.2], [2.74, 14.45, 44.14], [0.9, 14.34, 43.56], [0.92, 19.07, 43.44], [2.77, 17.32, 42.05], [0.92, 14.73, 42.04], [2.76, 12.98, 40.66], [2.77, 17.71, 40.52], [0.92, 17.57, 39.95], [2.77, 15.57, 39.93], [2.78, 14.11, 39.26], [0.92, 13.83, 38.9], [2.76, 18.18, 38.36], [0.91, 17.9, 38.0], [0.92, 16.44, 37.34], [2.76, 14.43, 37.32], [0.92, 14.3, 36.74], [0.92, 19.04, 36.6], [2.77, 17.28, 35.22], [0.92, 14.69, 35.21], [2.75, 12.99, 33.86], [2.77, 17.68, 33.71], [0.94, 17.58, 33.12], [2.8, 15.63, 33.06], [2.87, 14.12, 32.49], [0.92, 13.8, 32.14], [2.79, 18.12, 31.51], [0.83, 17.81, 31.15], [0.9, 16.31, 30.55], [2.76, 14.34, 30.53], [0.93, 14.22, 29.96], [0.96, 18.96, 29.79], [0.93, 14.59, 28.44], [2.74, 10.87, 48.82], [2.73, 6.57, 47.45], [2.74, 11.3, 47.32], [0.91, 11.18, 46.73], [2.78, 9.22, 46.7], [2.86, 7.73, 46.09], [0.89, 7.43, 45.77], [2.75, 11.7, 45.11], [0.78, 11.4, 44.79], [0.87, 9.9, 44.2], [2.74, 7.95, 44.14], [0.9, 7.83, 43.56], [0.92, 12.57, 43.44], [2.77, 10.82, 42.05], [0.92, 8.23, 42.04], [2.76, 6.47, 40.66], [2.77, 11.2, 40.52], [0.92, 11.07, 39.95], [2.77, 9.07, 39.93], [2.78, 7.61, 39.26], [0.92, 7.33, 38.9], [2.76, 11.67, 38.36], [0.91, 11.39, 38.0], [0.92, 9.94, 37.34], [2.76, 7.93, 37.32], [0.92, 7.8, 36.74], [0.92, 12.53, 36.6], [2.77, 10.78, 35.22], [0.92, 8.19, 35.21], [2.73, 6.46, 33.85], [2.76, 11.2, 33.72], [0.92, 11.1, 33.16], [2.78, 9.14, 33.1], [2.86, 7.63, 32.52], [0.9, 7.32, 32.17], [2.76, 11.65, 31.56], [0.81, 11.33, 31.22], [0.88, 9.82, 30.66], [2.73, 7.86, 30.58], [0.89, 7.77, 30.01], [0.94, 12.44, 29.83], [0.9, 8.32, 28.55]], "largest_force_eV_per_A": 0.144}, "run_times": ["structure search with the learned potential PET-MAD and D3 (246 atoms): 699 s on 16 vCPUs (Intel Xeon).", "r²SCAN+rVV10 potentials and edges of a bulk crystal in our DFT code, 2 runs (14 to 16 atoms): 6 s each on 16 vCPUs (AMD EPYC).", "HSE06 band edges of a bulk crystal in our DFT code, 2 runs (14 to 16 atoms): 11 to 13 s each on 16 vCPUs (AMD EPYC, Intel Xeon).", "r²SCAN+rVV10 relaxation of a slab in our DFT code, 3 runs (120 to 246 atoms): 125 to 1,764 s each on 16 vCPUs (AMD EPYC).", "r²SCAN+rVV10 single point of a slab in our DFT code (246 atoms): 182 s on 60 vCPUs (AMD EPYC).", "r²SCAN+rVV10 single point of a slab in our DFT code, 2 runs (120 to 126 atoms): 68 to 90 s each on 16 vCPUs (AMD EPYC, Intel Xeon)."]}